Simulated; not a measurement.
{"title": "In (adatom) + Ga (top layer) → In (top layer) + Ga (adatom), on GaN(10-10)", "sort": "incorporation of an adatom", "process": "epitaxy on GaN from the vapour, or its doping, pretreatment or contamination", "equation": "In (adatom) + Ga (top layer) → In (top layer) + Ga (adatom)", "surface": "GaN(10-10): the unreconstructed m-plane. It is clean.", "series": [{"series": "incorporation of an adatom, as the dopant changes (its sublattice: cation sites; crystal: GaN; face: (10-10); cover: none)", "what_changes": "the dopant", "here": "In"}, {"series": "incorporation of an adatom, as the crystal changes (dopant: In; its sublattice: cation sites; face: (10-10); cover: none)", "what_changes": "the crystal", "here": "GaN"}, {"series": "incorporation of an adatom, as the face changes (dopant: In; its sublattice: cation sites; crystal: GaN; cover: none)", "what_changes": "the face", "here": "(10-10)"}], "method": {"slab": "The slab has 6 atomic layers, and was built at the bulk's r²SCAN+rVV10 lattice constants. Its lowest two layers are held, as is the underside's ending of H. The top's reconstruction and cover were chosen, and weren't tested against others. For this record DFT relaxed all but the 48 held atoms of the slab's 113 (Ga₄₈InN₄₈H₁₆), in a periodic cell of 12.71 by 10.35 Å at 90° (1.32 nm²) that is 22.5 Å high.", "dft": "Plane-wave PAW DFT in our DFT code, with a cutoff of 510 eV (around which the plane waves fade out), a 2×2 mesh of k-points shifted from Γ by 0.5 and 0.5 of a step, Gaussian smearing of 0.02 eV and a dipole correction. Structures were converged on r²SCAN+rVV10's own forces, to 0.03 eV/Å unless a doubt says otherwise, by our optimiser, in which a learned potential only chooses the next point. Each energy is then a single point with a search for lower electronic states, magnetic ones included. The values in HSE06-D3(BJ), rev-vdW-DF2 and RPBE are such single points on r²SCAN+rVV10's structures, and not those methods' own minima or saddles. RPBE has no dispersion term, so can put a state that dispersion binds, as it does a large adsorbed molecule, far too high.", "search": "Where a state's sites or forms were searched, that was done with the potential PET-MAD (PET-MAD-S 1.6, learned from r²SCAN without spin), with D3(BJ) added. DFT relaxed the lowest few, and its lowest is given, passing over any that were seen to have split or swapped atoms. A lower form may exist."}, "known_errors": ["This sort of energy hasn't been checked against measurements.", "On our structures, mostly of non-metals, VASP's single points repeated 133 of r²SCAN+rVV10's barriers to 0.008 eV on average (1% of their mean size), and 159 reaction energies to 0.012 eV (1%). A finer k-mesh moved such values by under 0.01 eV on average (under 1%), and by 0.17 eV at most.", "Energies are electronic ones, extrapolated to no smearing, with no zero-point, thermal or entropy terms and no spin–orbit coupling. They hold for this slab and coverage, and the slab's size wasn't varied for this case."], "doubts": ["Some of these results are doubtful; see the notes after them."], "values": [{"quantity": "incorporation energy", "definition": "The change in energy as an adatom of In and one Ga atom of the top layer swap roles, which is negative where that is favoured. Each adatom is in the lowest place that was found near the site. No path between the two was calculated.", "eV": {"r²SCAN+rVV10": 0.85, "HSE06-D3(BJ)": 0.9, "rev-vdW-DF2": 0.84, "RPBE": 0.91}, "agreement": "The slab's 3 methods with dispersion agree on the sign, and span 0.06 eV, or 7% of r²SCAN+rVV10's value. RPBE, without dispersion, has the same sign as r²SCAN+rVV10."}], "notes": ["HSE06-D3(BJ)'s values are less sure, since the program warned of the state “In as an adatom” (dispersion reference change)."], "states": {"about": "All of these are r²SCAN+rVV10's, unless a key names another method. An atom's number is its place in the cell, and a bonded neighbour is any atom within about 1.3 times the sum of the covalent radii, which at a saddle can be a mere contact. Atoms' moments are Hirshfeld's. A slab's gap and edges are those of the whole thin slab at its k-points, surface states and underside included, so they aren't the material's own. Those points omit Γ, so they can overstate even the slab's gap, and serve only to compare states. The dipole is the whole cell's, and is positive where its positive end is on top.", "each": [{"state": "In as an adatom", "formula": "Ga₄₈InN₄₈H₁₆", "forms_relaxed_by_dft": 2, "bonded_neighbours_Å": {"In113": "N15 2.31, Ga3 2.92", "Ga2": "N6 1.81, N23 1.89, N22 1.90"}, "bader_charges_e": {"In113": 0.46, "Ga2": 1.54}, "moments_muB": {"cell": 1.0, "In113": 0.43, "Ga3": 0.27}, "gap_eV": {"r²SCAN+rVV10": 1.14, "HSE06-D3(BJ)": 1.51}, "band_edges_from_the_vacuum_eV": {"r²SCAN+rVV10": {"highest_filled": -4.53, "lowest_empty": -3.39}, "HSE06-D3(BJ)": {"highest_filled": -4.64, "lowest_empty": -3.13}}, "dipole_e_Å": 0.23, "positions_Å": "Ga2 4.78 2.72 13.62; Ga3 7.94 2.65 13.98; N6 4.77 4.51 13.88; N15 7.94 -0.66 13.91; N22 3.17 1.90 13.00; N23 6.36 1.91 12.99; In113 7.94 0.46 15.92"}, {"state": "In in the top layer, and the Ga atom that it displaced as an adatom nearby", "formula": "Ga₄₈InN₄₈H₁₆", "forms_relaxed_by_dft": 5, "bonded_neighbours_Å": {"Ga113": "N14 1.98, In2 2.84", "In2": "N6 2.08, N23 2.24, N22 2.24, Ga113 2.84"}, "bader_charges_e": {"Ga113": 0.5, "In2": 1.13}, "moments_muB": {"cell": 1.0, "Ga113": 0.42, "In2": 0.29}, "gap_eV": {"r²SCAN+rVV10": 1.1, "HSE06-D3(BJ)": 1.47}, "band_edges_from_the_vacuum_eV": {"r²SCAN+rVV10": {"highest_filled": -4.89, "lowest_empty": -3.79}, "HSE06-D3(BJ)": {"highest_filled": -4.99, "lowest_empty": -3.52}}, "dipole_e_Å": 0.23, "positions_Å": "In2 4.77 2.66 14.33; N6 4.77 4.71 13.99; N14 4.77 -0.69 13.92; N22 3.14 1.90 12.99; N23 6.39 1.90 12.99; Ga113 4.77 0.17 15.71"}]}, "notes_on_the_results": {"doubts": ["As DFT relaxed the state “In as an adatom”, Ga3–In113 formed."]}, "run_times": ["relaxations with the learned potential PET-MAD and D3(BJ), 2 runs (113 atoms): 65 to 156 s each on 8 vCPUs (AMD EPYC, Intel Xeon).", "r²SCAN+rVV10 relaxation in our DFT code, with the learned potential PET-MAD choosing the steps, 7 runs (113 atoms): 194 to 1,045 s each on 16 vCPUs (AMD EPYC, Intel Xeon).", "r²SCAN+rVV10 single point in our DFT code, with a search for lower electronic states, 7 runs (113 atoms): 118 to 183 s each on 16 vCPUs (AMD EPYC).", "rev-vdW-DF2 single point in our DFT code, with a search for lower electronic states, 2 runs (113 atoms): 124 to 176 s each on 16 vCPUs (AMD EPYC).", "RPBE single point in our DFT code, with a search for lower electronic states, 2 runs (113 atoms): 118 to 119 s each on 16 vCPUs (AMD EPYC).", "HSE06-D3(BJ) single point in our DFT code, with a search for lower electronic states, 2 runs (113 atoms): 23 to 24 s each on one H200."]}